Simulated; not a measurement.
{"title": "Diffusion of Mo through NbSi₂, as an interstitial", "series": ["Guests in NbSi₂, between the sites", "Mo in silicides, between the sites"], "method": "Plane-wave PAW DFT in our DFT code, in a neutral periodic cell of the ideal crystal, of fixed size, at 0 K, with no zero-point energy or spin–orbit coupling. The learned potential PET-OMat-S 1.0 proposed starting structures, and gives none of the values. r²SCAN relaxed them with quicker settings: a 2×2×2 k-mesh, a smearing of 0.2 eV, coarser grids, larger cores for a host's late metals, and plane waves that fade out around 390 eV. r²SCAN's energies are single points at those structures, on a 5×5×5 mesh (interpolated from a coarser one) with that cutoff at 450 eV and a search for lower electronic and magnetic states, and are extrapolated from a smearing of 0.1 eV to none. PBEsol, RPBE and optB86b-vdW gave single points on the coarse mesh, with spin only where r²SCAN has moments and with those structures stretched to each one's own lattice, and take r²SCAN's correction for the mesh.", "search": "The potential found 18 forms and tried 71 paths between them. r²SCAN then made 22 relaxations, screened the saddles that could matter by single points, and made 6 climbing-image elastic bands, from bent starts. No saddle's vibrations were calculated. The search lets the guest push out a host atom that stays near, but adds no other defect to the ideal crystal. This is diffusion through the perfect lattice, while in a real film grain boundaries are often much faster.", "definitions": "The migration barrier is the highest saddle of the lowest path found on which the guest can travel without end, over the defect's lowest form. The highest saddle over the guest's own element is the solution energy plus the barrier. The guest comes from body-centred cubic Mo. A relaxation volume is by how much the defect would swell the crystal at a fixed shape (which the bulk modulus also assumes), and directions are on the conventional cell's three axes.", "known_errors": "Interstitials' barriers in compounds haven't been checked against measurements. In tests, a final mesh 1.6 times as dense moved 9 barriers by 0.01 eV on average (0.4% of their size, and 0.03 eV at most), and 21 vacancies' formation energies by 0.03 eV on average (1.4% of their size, and 0.13 eV at most). Cells of twice the size moved 14 barriers by 0.09 eV on average (3.0% of their size, and 0.39 eV at most), and 12 vacancies' formation energies by 0.07 eV on average (2.3% of their size, and 0.29 eV at most). VASP in our DFT code's place moved 7 barriers by 0.01 eV on average (0.3% of their size, and 0.02 eV at most), and 4 vacancies' formation energies by 0.01 eV on average (0.3% of their size, and 0.02 eV at most). The search can miss a lower path or form. Of 53 routes that a test searched again, twice as hard and with other potentials, 4 ended with a saddle or a resting form over 0.1 eV lower, and 2 with one that much higher, by up to 23% of the barrier. ", "host": {"name": "NbSi₂", "structure": "CrSi₂ type", "space_group": "P6_222 (180)", "r²SCAN lattice constants, Å": [4.795, 4.795, 6.582], "r²SCAN bulk modulus, GPa": 185, "supercell": "162 sites, at least 13.16 Å from their images", "formation energy, eV per atom": {"r²SCAN": -0.54, "PBEsol": -0.66, "RPBE": -0.53, "optB86b-vdW": -0.53}, "r²SCAN mean Bader charges, e": {"Nb": 0.9, "Si": -0.45}, "r²SCAN chemical potentials, in eV from the pure elements'": {"Nb-rich": {"Nb": 0.0, "Si": -0.8}, "Si-rich": {"Nb": -1.61, "Si": 0.0}}}, "values": {"migration barrier, eV": {"r²SCAN": 0.87, "PBEsol": 0.8, "RPBE": 0.83, "optB86b-vdW": 0.87}, "solution energy, eV": {"r²SCAN": 4.62, "PBEsol": 4.74, "RPBE": 4.42, "optB86b-vdW": 4.45}, "highest saddle over the guest's own element, eV": {"r²SCAN": 5.49, "PBEsol": 5.54, "RPBE": 5.25, "optB86b-vdW": 5.33}, "directions": "That barrier is for travel in all three dimensions.", "agreement": "r²SCAN, PBEsol, RPBE and optB86b-vdW put the migration barrier from 0.80 to 0.87 eV, a spread of 8% of r²SCAN's value."}, "rates": {"about": "Each is log₁₀ of a rate in s⁻¹, as ν exp(−E/kT) with that functional's energy. ν is 3.5 THz, the frequency in a sine-shaped well of the limiting hop's r²SCAN height, length and mass. That leaves out the entropy and the number of equivalent hops, which can add two or more decades, and an error of 0.1 eV is 0.75 decades at 400 °C.", "one interstitial's passages over the highest saddle": {"100 °C": {"r²SCAN": 0.8, "PBEsol": 1.7, "RPBE": 1.3, "optB86b-vdW": 0.7}, "400 °C": {"r²SCAN": 6.0, "PBEsol": 6.5, "RPBE": 6.3, "optB86b-vdW": 6.0}, "800 °C": {"r²SCAN": 8.5, "PBEsol": 8.8, "RPBE": 8.6, "optB86b-vdW": 8.4}}}, "the lowest form, in r²SCAN": {"form": "The guest lies off the sites, 1.28 Å from the nearest. Empty or shared sites: Si (1.3 Å from the guest), Si (1.3 Å from the guest). An atom of Si (2.3 Å from the guest) lies off the sites, 2.27 Å from an atom of Si. An atom of Si (2.3 Å from the guest) lies off the sites, 2.27 Å from an atom of Si.", "guest's nearest atoms' distances, Å": {"Si": [2.34, 2.34, 2.69, 2.69, 2.73, 2.73], "Nb": [2.56, 2.56]}, "guest's Bader charge, e": -0.14, "guest's Bader volume, Å³": 15.8, "guest's moment, μB": 0.0, "relaxation volume, Å³": 20.0, "atoms around the guest (x y z from it, Å)": "Si -1.37 0.86 -1.69; Si 1.43 -0.75 1.70; Nb -1.93 1.23 1.15; Nb 2.03 -1.05 -1.15; Si 1.77 1.69 -1.12; Si 0.58 2.38 1.12; Si -0.62 -2.41 -1.12; Si -1.78 -1.74 1.12; Nb 0.66 -3.08 1.09; Nb -3.00 -0.96 -1.09; Nb -0.58 3.16 -1.09; Nb 3.03 1.08 1.09; Nb -0.54 -0.96 -3.29; Nb -0.56 -0.95 3.29"}, "the highest saddle, in r²SCAN": {"on a hop in which": "the guest moves 1.64 Å, an atom of Si moves 1.15 Å and an atom of Si moves 1.05 Å", "guest's nearest atoms' distances, Å": {"Si": [2.3, 2.36, 2.36, 2.59, 2.93], "Nb": [2.52, 2.76, 2.85]}, "guest's moment, μB": 0.0, "relaxation volume, Å³": 22.9, "atoms around the guest (x y z from it, Å)": "Si 0.24 2.25 0.45; Si 1.31 -1.57 1.18; Si -1.23 -0.21 -2.01; Nb -2.43 0.57 0.34; Si 1.42 1.09 -1.87; Nb 2.68 0.53 0.40; Nb 1.42 -1.61 -1.87; Si -0.99 1.15 2.51; Si 1.37 0.09 2.75; Nb -0.99 -1.55 2.53; Si -2.18 -2.28 0.31; Nb -1.06 2.51 -1.82"}, "path": {"about": "Energies here are r²SCAN's with the quicker settings, over form A, which is the lowest with the final ones. These hops can be repeated without end, and each round advances the guest by 2.19 Å along [0 0 1] on average.", "forms": {"A": {"energy, eV": 0.0, "form": "The guest lies off the sites, 1.28 Å from the nearest. Empty or shared sites: Si (1.3 Å from the guest), Si (1.3 Å from the guest). An atom of Si (2.3 Å from the guest) lies off the sites, 2.27 Å from an atom of Si. An atom of Si (2.3 Å from the guest) lies off the sites, 2.27 Å from an atom of Si."}, "B": {"energy, eV": 0.17, "form": "The guest lies off the sites, 1.32 Å from the nearest. Empty or shared sites: Si (1.3 Å from the guest), Si (1.3 Å from the guest). An atom of Si lies off the sites, 2.25 Å from the guest. An atom of Si lies off the sites, 2.25 Å from the guest."}}, "hops": [{"from": "A", "to": "B", "in which": "the guest moves 1.64 Å, an atom of Si moves 1.15 Å and an atom of Si moves 1.05 Å", "top, eV": 0.85}, {"from": "B", "to": "A", "in which": "the guest moves 1.64 Å, an atom of Si moves 1.15 Å and an atom of Si moves 1.05 Å", "top, eV": 0.85}]}, "run_times": ["r²SCAN relaxation of the perfect supercell, in our DFT code (162 atoms): 75 s on 16 vCPUs (AMD EPYC).", "r²SCAN single points at the full cutoff, on the fine mesh with a search for lower electronic states, and on the coarse mesh, in our DFT code, 4 runs (162 to 163 atoms): 36 to 43 s each on one H100.", "single points in PBEsol, RPBE, optB86b-vdW, in our DFT code, 2 runs (162 to 163 atoms): 16 to 25 s each on one H100.", "relaxations of a reference crystal or molecule in each functional, in our DFT code, 8 runs (1 to 9 atoms): 4 to 49 s each on 8 vCPUs (AMD EPYC, AMD EPYC 9755).", "a search for forms and paths with the learned potential PET-OMat-S 1.0, which only proposes structures (163 atoms): 1,199 s on 8 vCPUs (Intel Xeon).", "a stretch of the search for the lowest path, which is many r²SCAN relaxations and elastic bands, in our DFT code (163 atoms): 341 s on one H100."]}